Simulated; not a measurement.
{"title": "Diffusion of Cd through Ti₂AlC, as an interstitial", "series": ["Cd in conducting carbides, between the sites", "Guests in Ti₂AlC, between the sites"], "method": "Plane-wave PAW DFT in our DFT code, in a neutral periodic cell of the ideal crystal, of fixed size, at 0 K, with no zero-point energy or spin–orbit coupling. The learned potential PET-OMat-S 1.0 proposed starting structures, and gives none of the values. r²SCAN relaxed them with quicker settings: a 2×2×2 k-mesh, a smearing of 0.2 eV, coarser grids, larger cores for a host's late metals, and plane waves that fade out around 390 eV. r²SCAN's energies are single points at those structures, on a 6×6×5 mesh (interpolated from a coarser one) with that cutoff at 390 eV and a search for lower electronic and magnetic states, and are extrapolated from a smearing of 0.1 eV to none. PBEsol, RPBE and optB86b-vdW gave single points on the coarse mesh, with spin only where r²SCAN has moments and with those structures stretched to each one's own lattice, and take r²SCAN's correction for the mesh.", "search": "The potential found 24 forms and tried 103 paths between them. r²SCAN then made 30 relaxations, screened the saddles that could matter by single points, and made 30 climbing-image elastic bands, from bent starts. No saddle's vibrations were calculated. The search lets the guest push out a host atom that stays near, but adds no other defect to the ideal crystal. This is diffusion through the perfect lattice, while in a real film grain boundaries are often much faster.", "definitions": "The migration barrier is the highest saddle of the lowest path found on which the guest can travel without end, over the defect's lowest form. The highest saddle over the guest's own element is the solution energy plus the barrier. The guest comes from hexagonal close-packed Cd. The host's formation energy takes its carbon from diamond. A relaxation volume is by how much the defect would swell the crystal at a fixed shape (which the bulk modulus also assumes), and directions are on the conventional cell's three axes.", "known_errors": "Interstitials' barriers in compounds haven't been checked against measurements. In tests, a final mesh 1.6 times as dense moved 9 barriers by 0.01 eV on average (0.4% of their size, and 0.03 eV at most), and 21 vacancies' formation energies by 0.03 eV on average (1.4% of their size, and 0.13 eV at most). Cells of twice the size moved 14 barriers by 0.09 eV on average (3.0% of their size, and 0.39 eV at most), and 12 vacancies' formation energies by 0.07 eV on average (2.3% of their size, and 0.29 eV at most). VASP in our DFT code's place moved 7 barriers by 0.01 eV on average (0.3% of their size, and 0.02 eV at most), and 4 vacancies' formation energies by 0.01 eV on average (0.3% of their size, and 0.02 eV at most). The search can miss a lower path or form. Of 53 routes that a test searched again, twice as hard and with other potentials, 4 ended with a saddle or a resting form over 0.1 eV lower, and 2 with one that much higher, by up to 23% of the barrier. ", "host": {"name": "Ti₂AlC", "structure": "layered MAX phase", "space_group": "P6_3/mmc (194)", "r²SCAN lattice constants, Å": [3.055, 3.055, 13.717], "r²SCAN bulk modulus, GPa": 147, "supercell": "128 sites, at least 12.22 Å from their images", "formation energy, eV per atom": {"r²SCAN": -0.83, "PBEsol": -0.77, "RPBE": -0.74, "optB86b-vdW": -0.77}, "r²SCAN mean Bader charges, e": {"Ti": 1.45, "Al": -0.82, "C": -2.07}}, "values": {"migration barrier, eV": {"r²SCAN": 0.19, "PBEsol": 0.15, "RPBE": 0.24, "optB86b-vdW": 0.21}, "solution energy, eV": {"r²SCAN": 1.55, "PBEsol": 1.52, "RPBE": 1.62, "optB86b-vdW": 1.5}, "highest saddle over the guest's own element, eV": {"r²SCAN": 1.74, "PBEsol": 1.67, "RPBE": 1.87, "optB86b-vdW": 1.7}, "directions": "That barrier is for travel within the (0 0 1) plane or any equivalent. No way in all three dimensions was established.", "agreement": "r²SCAN, PBEsol, RPBE and optB86b-vdW put the migration barrier from 0.15 to 0.24 eV, a spread of 47% of r²SCAN's value."}, "rates": {"about": "Each is log₁₀ of a rate in s⁻¹, as ν exp(−E/kT) with that functional's energy. ν is 1.8 THz, the frequency in a sine-shaped well of the limiting hop's r²SCAN height, length and mass. That leaves out the entropy and the number of equivalent hops, which can add two or more decades, and an error of 0.1 eV is 0.75 decades at 400 °C. Where the barrier is under a few kT, this law doesn't hold.", "one interstitial's passages over the highest saddle": {"100 °C": {"r²SCAN": 9.7, "PBEsol": 10.2, "RPBE": 8.9, "optB86b-vdW": 9.5}, "400 °C": {"r²SCAN": 10.8, "PBEsol": 11.1, "RPBE": 10.4, "optB86b-vdW": 10.7}, "800 °C": {"r²SCAN": 11.4, "PBEsol": 11.5, "RPBE": 11.1, "optB86b-vdW": 11.3}}}, "the lowest form, in r²SCAN": {"form": "The guest is on a site of Al, 0.13 Å from its centre. Empty or shared sites: Al (3.1 Å from the guest), Al (3.2 Å from the guest), Al (5.4 Å from the guest). An atom of Al (2.8 Å from the guest) lies off the sites, 2.4 Å from an atom of Al. An atom of Al (3.6 Å from the guest) lies off the sites, 2.41 Å from an atom of Al. An atom of Al (3.6 Å from the guest) lies off the sites, 2.4 Å from an atom of Al. An atom of Al (6.0 Å from the guest) lies off the sites, 2.41 Å from an atom of Al.", "guest's nearest atoms' distances, Å": {"Al": [2.84, 2.97, 2.99, 3.01, 3.31, 3.61, 3.65], "Ti": [2.85, 2.86, 2.92, 2.92, 2.94, 2.94]}, "guest's moment, μB": 0.0, "relaxation volume, Å³": 16.4, "atoms around the guest (x y z from it, Å)": "Al -0.86 2.71 0.00; Ti -0.04 -1.68 -2.31; Ti -0.05 -1.68 2.31; Ti 1.48 1.02 2.30; Ti 1.49 1.02 -2.30; Ti -1.58 1.00 -2.27; Ti -1.58 1.00 2.27; Al 1.52 -2.55 0.00; Al -1.62 -2.51 0.00; Al 3.01 0.12 0.00; Al 1.74 2.81 0.00"}, "the highest saddle, in r²SCAN": {"on a hop in which": "the guest moves 1.17 Å and an atom of Al moves 1.01 Å", "guest's nearest atoms' distances, Å": {"Al": [2.42, 2.42, 2.53], "Ti": [2.8, 2.8, 2.86, 2.86, 3.1, 3.1]}, "guest's moment, μB": 0.0, "relaxation volume, Å³": 17.3, "atoms around the guest (x y z from it, Å)": "Al -1.33 -2.01 0.00; Al 0.23 2.41 0.00; Al 2.39 -0.81 0.00; Ti -1.18 1.03 -2.31; Ti -1.18 1.03 2.31; Ti 0.39 -1.69 -2.28; Ti 0.39 -1.69 2.28; Ti 1.88 1.00 -2.25; Ti 1.88 1.00 2.25; Al -2.74 1.88 0.00; C 0.36 0.10 -3.42; C 0.36 0.10 3.42"}, "path": {"about": "Energies here are r²SCAN's with the quicker settings, over form A, which is the lowest with the final ones. These hops can be repeated without end, and each round advances the guest by 2.65 Å along [1 2 0] on average.", "forms": {"A": {"energy, eV": 0.0, "form": "The guest is on a site of Al, 0.13 Å from its centre. Empty or shared sites: Al (3.1 Å from the guest), Al (3.2 Å from the guest), Al (5.4 Å from the guest). An atom of Al (2.8 Å from the guest) lies off the sites, 2.4 Å from an atom of Al. An atom of Al (3.6 Å from the guest) lies off the sites, 2.41 Å from an atom of Al. An atom of Al (3.6 Å from the guest) lies off the sites, 2.4 Å from an atom of Al. An atom of Al (6.0 Å from the guest) lies off the sites, 2.41 Å from an atom of Al."}, "B": {"energy, eV": 0.06, "form": "The guest is on a site of Al, 0.69 Å from its centre. Empty or shared site: Al (3.7 Å from the guest). An atom of Al (2.4 Å from the guest) lies off the sites, 2.39 Å from an atom of Al. An atom of Al (4.1 Å from the guest) lies off the sites, 2.39 Å from an atom of Al."}, "C": {"energy, eV": 0.13, "form": "The guest lies off the sites, 1.74 Å from the nearest. Empty or shared sites: Al (1.7 Å from the guest), Al (1.8 Å from the guest), Al (1.8 Å from the guest). An atom of Al lies off the sites, 2.45 Å from the guest. An atom of Al lies off the sites, 2.44 Å from the guest. An atom of Al lies off the sites, 2.44 Å from the guest."}}, "hops": [{"from": "B", "to": "C", "in which": "the guest moves 1.17 Å and an atom of Al moves 1.01 Å", "top, eV": 0.18}, {"from": "C", "to": "B", "in which": "the guest moves 1.17 Å and an atom of Al moves 1.01 Å", "top, eV": 0.18}, {"from": "B", "to": "B", "in which": "an atom of Al moves 0.97 Å and an atom of Al moves 0.97 Å", "top, eV": 0.13}]}, "run_times": ["r²SCAN relaxation of the perfect supercell, in our DFT code (128 atoms): 74 s on 16 vCPUs (AMD EPYC).", "r²SCAN single points at the full cutoff, on the fine mesh with a search for lower electronic states, and on the coarse mesh, in our DFT code (128 atoms): 352 s on 32 vCPUs (AMD EPYC).", "single points in PBEsol, RPBE, optB86b-vdW, in our DFT code (128 atoms): 175 s on 8 vCPUs (AMD EPYC).", "relaxations of a reference crystal or molecule in each functional, in our DFT code, 10 runs (1 to 8 atoms): 4 to 49 s each on 8 vCPUs (AMD EPYC, AMD EPYC 9755, Intel Xeon, Intel Xeon 6975P-C).", "a search for forms and paths with the learned potential PET-OMat-S 1.0, which only proposes structures (129 atoms): 1,452 s on 8 vCPUs (Intel Xeon).", "a stretch of the search for the lowest path, which is many r²SCAN relaxations and elastic bands, in our DFT code (129 atoms): 857 s on one H100.", "r²SCAN single points at the full cutoff, on the fine mesh with a search for lower electronic states, and on the coarse mesh, in our DFT code, 6 runs (129 atoms): 31 to 45 s each on one H100.", "single points in PBEsol, RPBE, optB86b-vdW, in our DFT code (129 atoms): 52 s on one H100."]}